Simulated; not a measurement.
{"series": "Cd at the grain boundaries of Al (fcc)", "what_changes": "the boundary", "about": "These values are gathered from the members' own records, and the series may have further members that aren't given here. A pair of members is compared in the methods that have both. The methods disagree on it if two put it in opposite orders, each by more than any stated margin, and it's otherwise too close to tell if one is within that margin. Signs are counted likewise. A percentage is null where the mean size is within the margin. Agreement between methods doesn't show that they're right.", "quantities": [{"quantity": "segregation energy, in eV: the guest's lowest form at the boundary less its lowest in the bulk, so negative where it's bound", "methods_and_checks": ["r²SCAN relaxations, from a learned potential's search, with the other methods as single points on those structures, scaled to their own lattices. They're at 0 K, with one guest in a small periodic cell. In our tests on 14 cases in metals, twice the area moved the lowest segregation energy by 0.04 eV on average (6% of the mean size, and at most 0.20 eV), and the change in the work of separation by 0.05 eV on average (5% of the mean size, and at most 0.39 eV). Harder searches on other potentials found a form over 0.05 eV lower, in the bulk or at the boundary, in none of 40 random cases, and on the faces in 1 of 40. This sort missed its lab check, of segregation energies in metals. Differences between guests' enthalpies in one metal were off by 0.43 eV, or 139% of their measured size. The median of three of our higher-energy boundaries stood for a polycrystal. Ours is the lowest site's energy at 0 K, while a measurement is made hot, and averages over many sites."], "members": [{"member": "Σ9 (221)[1-10] symmetric tilt boundary", "r²SCAN": -0.3, "PBEsol": -0.23, "RPBE": -0.27}, {"member": "Σ7 (321)[-111] symmetric tilt boundary", "r²SCAN": -0.44, "PBEsol": -0.32, "RPBE": -0.41}, {"member": "Σ5 (210)[001] symmetric tilt boundary", "r²SCAN": -0.54, "PBEsol": -0.38, "RPBE": -0.48}], "agreement": {"margin": 0.05, "all methods": {"on_each_member's_sign": {"agree": 3, "disagree": 0}, "on_each_pair's_order": {"agree": 3, "disagree": 0}}, "PBEsol against r²SCAN": {"on_each_member's_sign": {"agree": 3, "disagree": 0}, "on_each_pair's_order": {"agree": 3, "disagree": 0}, "mean_difference": 0.117, "mean_absolute_difference_as_percent_of_the_mean_size": 27.3, "mean_absolute_difference_in_changes_between_members_as_percent_of_their_mean_size": 37.5}, "RPBE against r²SCAN": {"on_each_member's_sign": {"agree": 3, "disagree": 0}, "on_each_pair's_order": {"agree": 3, "disagree": 0}, "mean_difference": 0.04, "mean_absolute_difference_as_percent_of_the_mean_size": 9.4, "mean_absolute_difference_in_changes_between_members_as_percent_of_their_mean_size": 12.5}}}, {"quantity": "change in the ideal work of separation, in eV for each guest, when the boundary is parted into two free faces, with the guest in its lowest form on or just under either face", "methods_and_checks": ["r²SCAN relaxations, from a learned potential's search, with the other methods as single points on those structures, scaled to their own lattices. They're at 0 K, with one guest in a small periodic cell. In our tests on 14 cases in metals, twice the area moved the lowest segregation energy by 0.04 eV on average (6% of the mean size, and at most 0.20 eV), and the change in the work of separation by 0.05 eV on average (5% of the mean size, and at most 0.39 eV). Harder searches on other potentials found a form over 0.05 eV lower, in the bulk or at the boundary, in none of 40 random cases, and on the faces in 1 of 40. This sort passed its lab check, of the sign of a guest's effect on cohesion in metals. Most of those measurements are loose, and the size of the change is unchecked."], "members": [{"member": "Σ9 (221)[1-10] symmetric tilt boundary", "r²SCAN": -0.59, "PBEsol": -0.48, "RPBE": -0.62}, {"member": "Σ7 (321)[-111] symmetric tilt boundary", "r²SCAN": -0.4, "PBEsol": -0.36, "RPBE": -0.46}, {"member": "Σ5 (210)[001] symmetric tilt boundary", "r²SCAN": -0.33, "PBEsol": -0.31, "RPBE": -0.41}], "agreement": {"margin": 0.05, "all methods": {"on_each_member's_sign": {"agree": 3, "disagree": 0}, "on_each_pair's_order": {"agree": 2, "disagree": 0, "too_close_to_tell": 1}}, "PBEsol against r²SCAN": {"on_each_member's_sign": {"agree": 3, "disagree": 0}, "on_each_pair's_order": {"agree": 2, "disagree": 0, "too_close_to_tell": 1}, "mean_difference": 0.0567, "mean_absolute_difference_as_percent_of_the_mean_size": 12.9, "mean_absolute_difference_in_changes_between_members_as_percent_of_their_mean_size": 34.6}, "RPBE against r²SCAN": {"on_each_member's_sign": {"agree": 3, "disagree": 0}, "on_each_pair's_order": {"agree": 2, "disagree": 0, "too_close_to_tell": 1}, "mean_difference": -0.0567, "mean_absolute_difference_as_percent_of_the_mean_size": 12.9, "mean_absolute_difference_in_changes_between_members_as_percent_of_their_mean_size": 19.2}}}]}